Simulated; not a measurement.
{"formula": "RaFeN3", "space_group": "Cmcm", "property": "Bader charges", "method": {"name": "r²SCAN, with Bader's analysis of the density", "program": "our DFT code", "known_error": "In our tests on over 100 crystals, our DFT code's and VASP's mean charges of an element differed by 0.01 e in the median, and by about 0.3 e at most, in perchlorates, where our DFT code's match a calculation with all the electrons."}, "notes": ["Sites are numbered by element in the order of the structure's list, and are given only where an element's atoms differ by 0.05 e or more.", "A Bader charge is not an oxidation state: in a salt it's usually smaller, and in an alloy it also counts how the atoms share the space.", "Our own script averages the atoms' charges, and gives any maximum of the density on a bond between two like atoms of a non-metal or metalloid to those atoms.", "The values leave out spin–orbit coupling.", "The remaining notes are on the crystal's structure and ground state.", "Nearly all the compounds of Ra from which the hull is built are copies of like elements' compounds, so a missing competing phase is likelier than usual.", "r²SCAN can choose the wrong magnetic order, or give one to a crystal that really has none."], "caution": "The crystal's structure or ground state is in some doubt; see the notes after the results.", "structure": {"cell": {"a": 4.206, "b": 12.94, "c": 5.89}, "sites": [["Ra", "4c", 0, 0.377, 0.25], ["Fe", "4c", 0, 0.0834, 0.25], ["N", "4a", 0, 0, 0], ["N", "8g", 0.1466, 0.6724, 0.25]], "relaxed_in": "r²SCAN", "starting_structure": "a guess, made by putting other elements into another crystal's structure, with its cell estimated from like compounds, by learned potentials and a fit to DFT's volumes"}, "values": {"mean_charges_e": {"Ra": 1.54, "Fe": 1.26, "N": -0.94}, "charges_of_unlike_sites_e": {"N1": -1.48, "N2": -0.66}, "mean_basin_volumes_Å3": {"Ra": 27.8, "Fe": 10.1, "N": 14.1}}, "ground_state": {"method": "r²SCAN", "program": "our DFT code", "energy_above_hull_meV_per_atom": 0, "magnetic_order": "antiferromagnetic"}, "notes_on_the_results": {"notes": ["The remaining notes are on the crystal's structure and ground state.", "Without a U, the gap in r²SCAN of a compound with moments on an open d shell can be several times too narrow."]}, "run_times": {"this_property": ["Our DFT code, r²SCAN single point with Bader charges (10 atoms, 240 k-points, spin-polarised): 1.8 min on 4 vCPUs (Intel Xeon)."]}}